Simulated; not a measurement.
{"material": "Pa-3 MgTe₂(110) on P2₁/c As₂S₃(010)", "family": "junctions of semiconductors and insulators", "design": {"substrate": "As2S3", "film": "MgTe2", "fit": 1}, "method": "One abrupt interface between two stoichiometric slabs in vacuum, at 0 K, with the film strained to the substrate. Indices are on the axes of each space group's standard setting. Each crystal was relaxed beforehand in r²SCAN+rVV10 in VASP. The learned potential PET-MAD ranked its faces and endings, and with D3 chose the arrangement, and but for magnetic metals and some other magnets set the film's thinning and inner displacements and each slab's far face, which DFT holds as they are. r²SCAN+rVV10 in our DFT code (PAW, 480 eV, dipole correction) relaxed up to 6 Å on each side of the interface, and the same atoms of each slab alone, for up to three pairs of endings. The values are those of the pair with the highest work of separation less the cost of its two cuts, which is the potential's less what the bare slabs gain in DFT. Band edges are those of the unstrained bulk crystals in HSE06, plus any spin–orbit shift from r²SCAN in VASP, lined up by the atoms' potentials in each slab's middle, and followed to the interface along any field there.", "check_against_measurements": {"summary": "The valence offsets were compared with published measurements on 103 pairs, whatever face was measured, and the conduction offsets on 40, many of them derived from measured gaps. They were 0.91 and 0.93 eV off (root mean square). Half of the valence offsets were within 0.38 eV, but 19 missed by over 1 eV, and the worst by 3.9 eV. Sorted afterwards, those with a face that is said to be made neutral by a partly filled plane, or with a warning of a field, did no better than predicting no change, and those with a gap of over 6 eV were about 1.2 eV off. The work and the dipole are unchecked. About a fifth of the library was added after this comparison: most of its magnets, ordered alloys and semimetals, every crystal of over 24 atoms, and those with Pr, Nd or a noble gas.", "properties": {"valence offset": {"bar": "missed, with a mean error in a change of 0.92 eV, against a bar of 0.35 and 1.76 for predicting no change", "least_change_taken_as_resolved": "0.95 eV"}, "conduction offset": {"bar": "missed, with a mean error in a change of 0.70 eV, against a bar of 0.35 and 1.42 for predicting no change", "least_change_taken_as_resolved": "0.95 eV"}}}, "warnings": ["Nothing tests how far the two crystals would react in time, or whether this interface could be grown. Other faces, endings or oxygen contents can give very different values."], "caution": "Some of these results are doubtful; see the notes after them.", "substrate": {"formula": "As2S3", "space_group": "P2_1/c", "lattice_lengths_A": [4.258, 9.609, 12.206], "face": "(010)", "cells_in_the_ending": 1, "outer_planes_before_relaxing": "S₂, As₂S at 0.9 Å, As₂S at 2.0 Å, S₂ at 2.7 Å", "on_the_relaxed_bare_face": "each element's outermost atom lies at a depth of 0.0 Å for S and 0.7 Å for As", "hse06_gap_eV": 2.7, "r2scan_rvv10_gap_without_spin_orbit_coupling_eV": 2.06, "spin_orbit_coupling_included": true, "bare_ionisation_energy_eV": 6.29, "bare_electron_affinity_eV": 3.59}, "film": {"formula": "MgTe2", "space_group": "Pa-3", "lattice_lengths_A": [7.043, 7.043, 7.043], "face": "(110)", "cells_in_the_ending": 1, "outer_planes_before_relaxing": "Te, Mg₂Te₂ at 1.1 Å, Te₂ at 2.4 Å (the cut goes through a plane of Te₂, and leaves it partly filled, with Te)", "on_the_relaxed_bare_face": "each element's outermost atom lies at a depth of 0.0 Å for Te and 1.5 Å for Mg", "note": "The lattice lengths are the unstrained crystal's, and the bare levels the strained film's.", "hse06_gap_eV": 1.74, "r2scan_rvv10_gap_without_spin_orbit_coupling_eV": 1.33, "spin_orbit_coupling_included": true, "bare_ionisation_energy_eV": 5.48, "bare_electron_affinity_eV": 3.74}, "fit": "2 cells of MgTe₂(110) on 3 of As₂S₃(010), with [1-1-1] along [201], in 146.5 Å² and 228 atoms; the film is strained by +4.7% and −0.3% in the plane and −1.1% along its normal", "values": {"valence_offset_eV": 1.0, "conduction_offset_eV": 0.04, "work_of_separation_J_per_m2": 0.27, "shortest_distance_across_A": 2.75, "interface_dipole_eV": 0.19, "alignment": "between types I and II, as the two conduction edges are nearly level"}, "standard_errors": {}, "definitions": {"valence_offset_eV": "The film's valence edge less the substrate's.", "conduction_offset_eV": "The film's conduction edge less the substrate's.", "work_of_separation_J_per_m2": "The energy to part the interface into two relaxed slabs, with the film still strained.", "shortest_distance_across_A": "The shortest distance between an atom of the substrate and one of the film.", "interface_dipole_eV": "How far joining raises the film's levels against the substrate's, from where a common vacuum level puts them."}, "search": ["the learned potential PET-MAD, with D3's dispersion, relaxed 32 placings, and has a work of separation of 0.29 J/m² for this one", "As₂S₃ ends, before relaxing and in one cell of its face, in S₂, As₂S at 0.9 Å, As₂S at 2.0 Å, S₂ at 2.7 Å", "MgTe₂ ends, before relaxing and in one cell of its face, in Te, Mg₂Te₂ at 1.1 Å, Te₂ at 2.4 Å (the cut goes through a plane of Te₂, and leaves it partly filled, with Te)"], "other_endings": [], "bonding": "shortest distance across 2.75 Å (Mg–S, the film's atom first); contacts within 1.17 times their covalent radii and 0.7 Å of both atoms' shortest: Mg–S 0.7 per nm² at 2.75 Å", "structure": {"cell_A": [[-4.346, 11.472, 0.0], [-12.773, 0.0, 0.0], [0.0, 0.0, 56.0]], "symbols": "S S As As S S As As S S S S As As S S As As S S S S As As S S As As S S S S As As S S As As S S S S As As S S As As S S S S As As S S As As S S S S As As S S As As S S S S As As S S As As S S S S As As S S As As S S S S As As S S As As S S S S As As S S As As S S S S As As S S As As S S Te Mg Mg Te Te Te Te Mg Mg Te Te Te Te Mg Mg Te Te Te Te Mg Mg Te Te Te Te Mg Mg Te Te Te Te Mg Mg Te Te Te Te Mg Mg Te Te Te Te Mg Mg Te Te Te Te Mg Mg Te Te Te Te Mg Mg Te Te Te Te Mg Mg Te Te Te Te Mg Mg Te Te Te Te Mg Mg Te Te Te Te Mg Mg Te Te Te Te Mg Mg Te Te Te Te Mg Mg Te Te Te Te Mg Mg Te Te Te Te Mg Mg Te Te Te", "substrate_atoms": 120, "positions_from_the_learned_potential_A": [[-8.41, 9.72, 7.57], [-8.36, 4.65, 7.66], [-6.92, 11.31, 8.24], [-6.85, 3.08, 8.34], [-6.05, 7.18, 8.57], [-8.14, 1.44, 9.29], [-4.77, 8.82, 9.54], [-4.75, 5.61, 9.6], [-6.29, 10.38, 10.19], [-6.23, 4.01, 10.32], [-6.49, 7.48, 12.37], [-6.44, 1.14, 12.55], [-7.96, 5.89, 13.1], [-7.95, 2.69, 13.23], [-4.59, 10.07, 13.37], [-6.67, 4.33, 14.21], [-5.86, 8.43, 14.35], [-5.79, 0.15, 14.47], [-4.35, 6.88, 15.02], [-4.32, 1.75, 15.2], [-8.54, 9.72, 17.18], [-8.51, 4.6, 17.36], [-7.07, 11.32, 17.91], [-7.0, 3.04, 18.03], [-6.19, 7.14, 18.17], [-8.27, 1.4, 19.01], [-4.92, 8.78, 19.15], [-4.9, 5.58, 19.28], [-6.43, 10.33, 19.83], [-6.37, 3.99, 20.01], [-6.57, 7.52, 22.06], [-6.73, 1.02, 22.22], [-8.08, 5.93, 22.67], [-8.16, 2.63, 22.85], [-4.69, 10.05, 23.13], [-6.73, 4.27, 23.54], [-6.01, 8.42, 24.07], [-6.03, 0.09, 24.18], [-4.53, 6.83, 24.78], [-4.55, 1.7, 24.82], [-4.15, 9.72, 7.57], [-4.1, 4.65, 7.66], [-15.43, 11.31, 8.24], [-2.59, 3.08, 8.34], [-14.56, 7.18, 8.57], [-3.88, 1.44, 9.29], [-13.28, 8.82, 9.54], [-13.26, 5.61, 9.6], [-14.8, 10.38, 10.19], [-1.97, 4.01, 10.32], [-15.01, 7.48, 12.37], [-2.18, 1.14, 12.55], [-3.71, 5.89, 13.1], [-3.69, 2.69, 13.23], [-13.1, 10.07, 13.37], [-2.42, 4.33, 14.21], [-14.38, 8.43, 14.35], [-1.53, 0.15, 14.47], [-12.87, 6.88, 15.02], [-12.83, 1.75, 15.2], [-4.29, 9.72, 17.18], [-4.25, 4.6, 17.36], [-15.59, 11.32, 17.91], [-2.74, 3.04, 18.03], [-14.7, 7.14, 18.17], [-4.01, 1.4, 19.01], [-13.43, 8.78, 19.15], [-13.41, 5.58, 19.28], [-14.94, 10.33, 19.83], [-2.11, 3.99, 20.01], [-15.14, 7.4, 22.1], [-2.3, 1.06, 22.24], [-3.87, 5.84, 22.79], [-3.87, 2.58, 22.82], [-13.37, 10.01, 23.21], [-2.6, 4.24, 23.78], [-14.64, 8.38, 24.13], [-1.63, 0.19, 24.21], [-13.09, 6.83, 24.92], [-12.89, 1.81, 24.78], [-12.67, 9.72, 7.57], [-12.62, 4.65, 7.66], [-11.18, 11.31, 8.24], [-11.11, 3.08, 8.34], [-10.3, 7.18, 8.57], [-12.4, 1.44, 9.29], [-9.02, 8.82, 9.54], [-9.0, 5.61, 9.6], [-10.54, 10.38, 10.19], [-10.49, 4.01, 10.32], [-10.75, 7.48, 12.37], [-10.69, 1.14, 12.55], [-12.22, 5.89, 13.1], [-12.2, 2.69, 13.23], [-8.85, 10.07, 13.37], [-10.93, 4.33, 14.21], [-10.12, 8.43, 14.35], [-10.05, 0.15, 14.47], [-8.61, 6.88, 15.02], [-8.58, 1.75, 15.2], [-12.8, 9.72, 17.18], [-12.77, 4.6, 17.36], [-11.33, 11.32, 17.91], [-11.26, 3.04, 18.03], [-10.45, 7.14, 18.17], [-12.53, 1.4, 19.01], [-9.17, 8.78, 19.15], [-9.15, 5.58, 19.28], [-10.68, 10.33, 19.83], [-10.63, 3.99, 20.01], [-11.02, 7.45, 22.16], [-10.79, 1.18, 22.09], [-12.43, 5.84, 22.92], [-12.33, 2.69, 22.77], [-9.04, 10.0, 23.15], [-11.06, 4.3, 23.87], [-10.26, 8.33, 24.12], [-10.36, 0.2, 24.1], [-8.7, 6.75, 24.68], [-8.74, 1.74, 24.93], [-10.17, 0.74, 48.43], [-8.62, 10.98, 46.76], [-4.43, 8.32, 46.93], [-1.91, 1.17, 47.24], [-11.11, 9.62, 47.3], [-15.4, 10.6, 46.33], [-11.13, 3.22, 45.84], [-12.86, 9.78, 44.89], [-12.96, 1.03, 44.82], [-7.84, 1.13, 44.68], [-13.63, 6.99, 44.74], [-6.13, 10.4, 43.57], [-1.8, 3.22, 43.49], [-4.4, 8.33, 42.33], [-8.68, 11.2, 42.33], [-14.61, 9.89, 42.32], [-11.17, 1.03, 42.33], [-2.68, 1.94, 41.19], [-6.93, 0.51, 41.0], [-12.86, 1.16, 39.86], [-12.93, 9.76, 39.86], [-12.15, 4.02, 39.86], [-5.15, 9.78, 39.86], [-14.58, 7.55, 38.73], [-10.27, 0.37, 38.53], [-8.68, 11.2, 37.4], [-4.4, 8.33, 37.4], [-1.77, 1.28, 37.39], [-11.24, 9.64, 37.4], [-15.52, 10.54, 36.27], [-11.21, 3.38, 36.07], [-12.93, 9.76, 34.94], [-12.86, 1.16, 34.94], [-7.87, 1.15, 34.94], [-13.64, 6.91, 34.94], [-6.09, 10.42, 33.81], [-1.78, 3.24, 33.61], [-4.4, 8.33, 32.48], [-8.68, 11.2, 32.48], [-14.61, 9.89, 32.47], [-11.17, 1.03, 32.48], [-2.66, 1.95, 31.33], [-6.88, 0.54, 31.2], [-12.88, 1.23, 29.99], [-12.84, 9.92, 30.02], [-12.2, 4.04, 29.89], [-5.17, 9.83, 30.11], [-14.63, 7.65, 28.98], [-10.33, 0.4, 28.56], [-8.84, 11.46, 28.1], [-4.39, 8.14, 27.99], [-1.96, 1.27, 27.7], [-11.14, 9.75, 27.58], [-15.49, 10.0, 26.65], [-5.96, 6.47, 48.43], [-12.83, 5.25, 46.76], [-8.64, 2.58, 46.93], [-10.47, 6.9, 47.24], [-2.55, 3.88, 47.3], [-6.84, 4.86, 46.33], [-6.92, 8.95, 45.84], [-4.3, 4.05, 44.89], [-8.75, 6.77, 44.82], [-3.62, 6.87, 44.68], [-5.07, 1.26, 44.74], [-10.34, 4.66, 43.57], [-10.36, 8.95, 43.49], [-8.62, 2.6, 42.33], [-12.89, 5.46, 42.33], [-6.05, 4.15, 42.32], [-6.96, 6.77, 42.33], [-11.24, 7.68, 41.19], [-2.71, 6.24, 41.0], [-8.65, 6.89, 39.86], [-4.37, 4.03, 39.86], [-7.94, 9.75, 39.86], [-9.36, 4.04, 39.86], [-6.02, 1.82, 38.73], [-6.06, 6.11, 38.53], [-12.9, 5.46, 37.4], [-8.61, 2.6, 37.4], [-10.33, 7.02, 37.39], [-2.68, 3.9, 37.4], [-6.96, 4.81, 36.27], [-6.99, 9.11, 36.07], [-4.37, 4.03, 34.94], [-8.65, 6.9, 34.94], [-3.66, 6.89, 34.94], [-5.08, 1.17, 34.94], [-10.3, 4.69, 33.81], [-10.34, 8.98, 33.61], [-8.62, 2.6, 32.48], [-12.89, 5.46, 32.48], [-6.05, 4.15, 32.47], [-6.96, 6.77, 32.48], [-11.22, 7.7, 31.32], [-2.65, 6.23, 31.27], [-8.72, 6.82, 30.02], [-4.25, 4.12, 30.04], [-7.94, 9.66, 30.08], [-9.41, 3.96, 29.94], [-6.21, 2.07, 28.88], [-6.14, 6.07, 28.77], [-13.01, 5.72, 27.62], [-8.63, 2.61, 27.46], [-10.44, 7.08, 27.67], [-2.58, 3.97, 27.61], [-6.69, 4.5, 26.55]], "relaxed_positions_A": [[-8.41, 9.72, 7.57], [-8.36, 4.65, 7.66], [-6.92, 11.31, 8.24], [-6.85, 3.08, 8.34], [-6.05, 7.18, 8.57], [-8.14, 1.44, 9.29], [-4.77, 8.82, 9.54], [-4.75, 5.61, 9.6], [-6.29, 10.38, 10.19], [-6.23, 4.01, 10.32], [-6.49, 7.48, 12.37], [-6.44, 1.14, 12.55], [-7.96, 5.89, 13.1], [-7.95, 2.69, 13.23], [-4.59, 10.07, 13.37], [-6.67, 4.33, 14.21], [-5.86, 8.43, 14.35], [-5.79, 0.15, 14.47], [-4.35, 6.88, 15.02], [-4.32, 1.75, 15.2], [-8.54, 9.72, 17.18], [-8.51, 4.6, 17.36], [-7.07, 11.32, 17.91], [-7.0, 3.04, 18.03], [-6.19, 7.14, 18.17], [-8.27, 1.4, 19.01], [-4.92, 8.78, 19.15], [-4.9, 5.58, 19.28], [-6.43, 10.33, 19.83], [-6.37, 3.99, 20.01], [-6.58, 7.56, 22.02], [-6.7, 1.06, 22.2], [-8.1, 5.96, 22.66], [-8.14, 2.68, 22.81], [-4.68, 10.08, 23.08], [-6.73, 4.31, 23.51], [-5.97, 8.44, 24.02], [-6.01, 0.15, 24.16], [-4.52, 6.83, 24.71], [-4.52, 1.74, 24.82], [-4.15, 9.72, 7.57], [-4.1, 4.65, 7.66], [-15.43, 11.31, 8.24], [-2.59, 3.08, 8.34], [-14.56, 7.18, 8.57], [-3.88, 1.44, 9.29], [-13.28, 8.82, 9.54], [-13.26, 5.61, 9.6], [-14.8, 10.38, 10.19], [-1.97, 4.01, 10.32], [-15.01, 7.48, 12.37], [-2.18, 1.14, 12.55], [-3.71, 5.89, 13.1], [-3.69, 2.69, 13.23], [-13.1, 10.07, 13.37], [-2.42, 4.33, 14.21], [-14.38, 8.43, 14.35], [-1.53, 0.15, 14.47], [-12.87, 6.88, 15.02], [-12.83, 1.75, 15.2], [-4.29, 9.72, 17.18], [-4.25, 4.6, 17.36], [-15.59, 11.32, 17.91], [-2.74, 3.04, 18.03], [-14.7, 7.14, 18.17], [-4.01, 1.4, 19.01], [-13.43, 8.78, 19.15], [-13.41, 5.58, 19.28], [-14.94, 10.33, 19.83], [-2.11, 3.99, 20.01], [-15.12, 7.44, 22.02], [-2.29, 1.09, 22.23], [-3.83, 5.86, 22.74], [-3.83, 2.62, 22.82], [-13.33, 10.07, 23.14], [-2.57, 4.28, 23.78], [-14.61, 8.41, 24.04], [-1.6, 0.21, 24.2], [-13.07, 6.88, 24.82], [-12.89, 1.82, 24.79], [-12.67, 9.72, 7.57], [-12.62, 4.65, 7.66], [-11.18, 11.31, 8.24], [-11.11, 3.08, 8.34], [-10.3, 7.18, 8.57], [-12.4, 1.44, 9.29], [-9.02, 8.82, 9.54], [-9.0, 5.61, 9.6], [-10.54, 10.38, 10.19], [-10.49, 4.01, 10.32], [-10.75, 7.48, 12.37], [-10.69, 1.14, 12.55], [-12.22, 5.89, 13.1], [-12.2, 2.69, 13.23], [-8.85, 10.07, 13.37], [-10.93, 4.33, 14.21], [-10.12, 8.43, 14.35], [-10.05, 0.15, 14.47], [-8.61, 6.88, 15.02], [-8.58, 1.75, 15.2], [-12.8, 9.72, 17.18], [-12.77, 4.6, 17.36], [-11.33, 11.32, 17.91], [-11.26, 3.04, 18.03], [-10.45, 7.14, 18.17], [-12.53, 1.4, 19.01], [-9.17, 8.78, 19.15], [-9.15, 5.58, 19.28], [-10.68, 10.33, 19.83], [-10.63, 3.99, 20.01], [-10.99, 7.5, 22.1], [-10.8, 1.22, 22.05], [-12.42, 5.89, 22.86], [-12.33, 2.72, 22.77], [-9.03, 10.04, 23.14], [-11.08, 4.34, 23.85], [-10.27, 8.35, 24.09], [-10.35, 0.24, 24.05], [-8.71, 6.78, 24.68], [-8.77, 1.79, 24.88], [-10.16, 0.71, 48.52], [-8.6, 10.95, 46.85], [-4.41, 8.29, 47.02], [-1.89, 1.14, 47.32], [-11.09, 9.59, 47.39], [-15.39, 10.57, 46.42], [-11.11, 3.19, 45.93], [-12.85, 9.75, 44.98], [-12.94, 1.0, 44.91], [-7.82, 1.1, 44.76], [-13.61, 6.96, 44.83], [-6.11, 10.37, 43.66], [-1.78, 3.19, 43.58], [-4.39, 8.3, 42.41], [-8.66, 11.17, 42.42], [-14.6, 9.86, 42.41], [-11.16, 1.0, 42.42], [-2.66, 1.91, 41.28], [-6.91, 0.48, 41.08], [-12.84, 1.13, 39.95], [-12.91, 9.73, 39.95], [-12.14, 3.99, 39.95], [-5.13, 9.74, 39.95], [-14.57, 7.52, 38.82], [-10.26, 0.34, 38.62], [-8.67, 11.17, 37.49], [-4.38, 8.3, 37.49], [-1.76, 1.25, 37.48], [-11.22, 9.61, 37.49], [-15.5, 10.51, 36.35], [-11.19, 3.34, 36.16], [-12.91, 9.73, 35.02], [-12.84, 1.13, 35.03], [-7.86, 1.12, 35.03], [-13.62, 6.88, 35.03], [-6.07, 10.39, 33.9], [-1.76, 3.21, 33.7], [-4.39, 8.3, 32.57], [-8.66, 11.17, 32.57], [-14.6, 9.86, 32.56], [-11.16, 1.0, 32.57], [-2.65, 1.93, 31.41], [-6.86, 0.51, 31.26], [-12.89, 1.16, 30.07], [-12.81, 9.89, 30.07], [-12.17, 3.97, 30.05], [-5.16, 9.79, 30.19], [-14.61, 7.6, 29.04], [-10.35, 0.36, 28.6], [-8.83, 11.4, 28.16], [-4.37, 8.15, 28.03], [-1.94, 1.23, 27.73], [-11.15, 9.71, 27.57], [-15.56, 10.06, 26.63], [-5.94, 6.44, 48.52], [-12.81, 5.22, 46.85], [-8.62, 2.55, 47.02], [-10.45, 6.87, 47.32], [-2.53, 3.85, 47.39], [-6.83, 4.83, 46.42], [-6.9, 8.92, 45.93], [-4.29, 4.01, 44.98], [-8.73, 6.74, 44.91], [-3.61, 6.83, 44.76], [-5.05, 1.22, 44.83], [-10.32, 4.63, 43.66], [-10.34, 8.92, 43.58], [-8.6, 2.57, 42.41], [-12.88, 5.43, 42.42], [-6.04, 4.12, 42.41], [-6.94, 6.74, 42.42], [-11.22, 7.65, 41.28], [-2.7, 6.21, 41.08], [-8.63, 6.86, 39.95], [-4.35, 4.0, 39.95], [-7.92, 9.72, 39.95], [-9.34, 4.01, 39.95], [-6.01, 1.79, 38.82], [-6.04, 6.08, 38.62], [-12.88, 5.43, 37.49], [-8.6, 2.56, 37.49], [-10.32, 6.99, 37.48], [-2.66, 3.87, 37.49], [-6.94, 4.78, 36.35], [-6.98, 9.08, 36.16], [-4.35, 4.0, 35.02], [-8.63, 6.87, 35.03], [-3.64, 6.86, 35.03], [-5.06, 1.14, 35.03], [-10.29, 4.65, 33.9], [-10.32, 8.95, 33.7], [-8.6, 2.57, 32.57], [-12.88, 5.43, 32.57], [-6.04, 4.12, 32.56], [-6.94, 6.74, 32.57], [-11.21, 7.67, 31.4], [-2.64, 6.21, 31.32], [-8.71, 6.79, 30.09], [-4.24, 4.09, 30.07], [-7.94, 9.64, 30.16], [-9.39, 3.92, 30.02], [-6.21, 2.01, 28.92], [-6.13, 6.07, 28.8], [-12.98, 5.6, 27.86], [-8.65, 2.56, 27.52], [-10.42, 7.02, 27.67], [-2.59, 3.92, 27.6], [-6.72, 4.48, 26.61]], "largest_force_eV_per_A": 0.024}, "notes_on_the_results": {"warnings": ["MgTe₂'s bare levels, and so the dipole, are those of its partly filled plane, and may be far from a real surface's. So may the line-up, where the crystals hardly bond."]}, "run_times": ["structure search with the learned potential PET-MAD and D3 (228 atoms): 527 s on 16 vCPUs (AMD EPYC).", "r²SCAN+rVV10 potentials and edges of a bulk crystal in our DFT code, 2 runs (12 to 20 atoms): 6 to 8 s each on 16 vCPUs (AMD EPYC).", "HSE06 band edges of a bulk crystal in our DFT code, 2 runs (12 to 20 atoms): 18 to 20 s each on 16 vCPUs (AMD EPYC).", "r²SCAN+rVV10 relaxation of a slab in our DFT code, 3 runs (108 to 228 atoms): 221 to 1,506 s each on 16 vCPUs (Intel Xeon).", "r²SCAN+rVV10 single point of a slab in our DFT code, 3 runs (108 to 228 atoms): 69 to 451 s each on 16 vCPUs (Intel Xeon)."]}